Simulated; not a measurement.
{"property": "structure and energy of a dislocation's core", "host": "AlAs", "host_structure": "zinc-blende", "dislocation": "perfect 60° dislocation", "burgers_vector": "1/2⟨110⟩, 4.02 Å long", "line": "⟨110⟩", "glide_plane": "{111}", "form": "glide set, with a 5/7 ring and a single period (rings as seen along the line)", "series": "The perfect 60° dislocation by host and by form, and the dislocations of AlAs.", "cell": "A periodic cell of 288 atoms, 8.0 Å long along the line, has two straight dislocations of opposite sign. Each lies 20 Å from the nearest other, and the cell was strained to cancel its mean stress, except along the line. They were begun undissociated, and the cell is too small for widely split partials. The two cores are chemically unlike, and can carry opposite charges, which shifts each one's electrostatic potential.", "method": "Plane-wave PAW DFT, at 0 K, with no vibrations or spin–orbit coupling. Every run has a cutoff of 330 eV (the middle of its fade, and below the program's default for many elements), with the DFT code's larger frozen core for As, and Gaussian smearing of 0.01 eV. r²SCAN relaxed the structures, at its own lattice. The values in HSE06 and a dielectric-dependent r²SCAN hybrid (12.1% exact exchange, which is 1/ε∞ in r²SCAN) are single points on those. Each supercell's energy follows the DFT code's search for lower electronic states, magnetic ones included. Forces are under 0.005 eV/Å on a 1×1×2 k-mesh that is shifted by a quarter step. The final energies and bands are on Γ-centred meshes, of 1×1×6 in r²SCAN, and 1×1×4 in HSE06 and the dielectric-dependent r²SCAN hybrid.", "search": "Classical potentials, fitted to other crystals of this sort or to this one, relaxed 9527 starts from elasticity, some after heating. DFT relaxed 4 of their low or well-known forms. The learned potential PET-MAD then relaxed 320 random leaps from the lowest, and DFT relaxed 3 of its other forms. Only neutral, stoichiometric cells of this period were tried.", "definition": "Energies are for each Å of one dislocation, as the mean of the two. The excess is over the same atoms in the perfect crystal, and depends on this cell. The core's energy is that less the array's anisotropic elastic energy, such that a lone dipole of width d along x has 2 E_core + 2 K ln(d/b). So it depends on the choice of b as the core's radius. The excess volume is the cell's over the crystal's for the same atoms, at the crystal's length along the line. Forms are compared by the core's energy, with r²SCAN's elastic energies in every method.", "known_errors": "This kind of calculation missed its check against measurements. Only 4 of 11 HSE06 level depths were within a factor of 1.5 (median error 61%), and those of partials in CdTe, ZnSe and GaN, which charge each other in these cells, were 680–850% too deep. r²SCAN matched 9 of 11 imaged forms, no better than guessing, missing AlN's edge and GaN's mixed core. Two spacings in CdTe were 1% and 11% too wide. Energies and bond lengths are unchecked. For the lowest forms of 12 partials and Lomer dislocations, a cell with 1.8 times the atoms changed the core's energy by 0.005 eV/Å (2%) on average, and the array's HSE06 gap by 0.05 eV (5%). Split and metallic cores can change several times as much. In 19 random cases, twice as many leaps from another seed found a lower form twice, by up to 0.015 eV/Å (4%), and once missed the first search's, by 0.07 eV/Å (12%). In 58 tests of r²SCAN, PBEsol and RPBE on small cells, these settings gave forces within 0.5% of those at 600 eV with the default cores.", "excess_energy_eV_per_ang": {"r²SCAN": 1.042, "HSE06": 1.023, "dielectric-dependent r²SCAN hybrid": 1.069}, "agreement": "They span 0.046 eV/Å, or 4% of their mean size.", "in_r²SCAN": {"core_energy_eV_per_ang": 0.41, "elastic_energy_eV_per_ang": 0.632, "prefactor_K_eV_per_ang": 0.446, "excess_volume_ang3_per_ang": 0.6, "crystal": {"lattice_ang": {"a": 5.68}, "stiffness_GPa": {"C11": 116, "C12": 55, "C44": 58}}}, "forms": {"energy_over_r²SCAN's_lowest_form_eV_per_ang": {"glide set, with a 5/7 ring and a single period (rings as seen along the line)": {"r²SCAN": 0.0, "HSE06": 0.0, "dielectric-dependent r²SCAN hybrid": 0.0}, "Al core: glide set, with a 5/7 ring and a single period; As core: another bonding, which relaxed from the start 'glide set, with a 5/7 ring and its core atoms paired along the line' (rings as seen along the line)": {"r²SCAN": 0.026, "HSE06": 0.026, "dielectric-dependent r²SCAN hybrid": 0.028}, "As core: another bonding, which relaxed from the start 'shuffle set, reconstructed', split or spread over 6 Å; Al core: another bonding, which relaxed from the start 'shuffle set, reconstructed'": {"r²SCAN": 0.136, "HSE06": 0.136, "dielectric-dependent r²SCAN hybrid": 0.146}}, "agreement": "No method puts another form more than 0.005 eV/Å below r²SCAN's lowest.", "starts_that_gave_no_form_of_their_own": {"shuffle set, with a fivefold column": "The two dislocations glided towards each other."}}, "Kohn_Sham_levels": {"about": "In eV above the perfect crystal's valence edge, as the potential at the atoms farthest from the cores places it, and at the mesh's k-points. Each lowest_empty_level includes any fall that r²SCAN finds on a mesh with 3×3 points across the line, which catches valleys away from Γ. They include the shifts from the array's strain. Where has_gap is false, bands overlap or are partly filled. bands has up to four filled and four empty ones that reach into the gap (in a magnetic cell each is one spin's), each as its lowest and highest level, its filling, and at its end nearest mid-gap its shares within 2.3 bonds of the Al core and the As core (where an even spread gives 0.11).", "r²SCAN": {"crystal's_gap": 1.81, "highest_filled_level": 0.4, "lowest_empty_level": 1.35, "has_gap": true}, "HSE06": {"crystal's_gap": 2.09, "highest_filled_level": 0.43, "lowest_empty_level": 1.65, "has_gap": true, "bands": [[-0.02, 0.18, 1.0, 0.09, 0.13], [0.17, 0.27, 1.0, 0.01, 0.85], [0.2, 0.43, 1.0, 0.0, 0.85], [1.65, 2.37, 0.0, 0.82, 0.0], [1.88, 2.37, 0.0, 0.11, 0.05], [1.91, 2.47, 0.0, 0.29, 0.03]]}, "dielectric-dependent r²SCAN hybrid": {"crystal's_gap": 2.35, "highest_filled_level": 0.44, "lowest_empty_level": 1.89, "has_gap": true}}, "structure_in_r²SCAN": {"about": "z is along the line, and y normal to {111}. The atoms nearest to a core are given as element, x, y and z in Å from its middle, and Löwdin charge in e (less the cell's mean). Atoms count as bonded within 1.2 times the crystal's bond, and like ones that share no unlike neighbour within 1.22 times their covalent radii's sum and 1.4 bonds (1.5 if both lack a neighbour). A core is named after the element of most of its oddly bonded atoms.", "cell_ang": [[18.93, -19.76, -0.9], [22.69, 19.76, 0.45], [0.0, 0.0, 8.03]], "Al core": {"period_ang": 4.02, "in_8.03_ang_of_line": {"rings_of_3_4_5_or_7_atoms": {"5": 2, "7": 6}, "atoms_without_their_four_usual_neighbours": {"Al bonded to 1 Al and 2 As": 2, "Al bonded to 1 Al and 3 As": 2}}, "shortest_and_longest_bonds_ang": {"Al–As": [2.38, 2.64], "Al–Al": [2.53, 2.53]}, "least_and_greatest_bond_angle_deg": [92, 141], "least_and_greatest_Voronoi_volume_percent_over_the_crystal's": [-6.5, 18.6], "electron's_potential_energy_around_it_over_the_far_atoms'_eV": -0.07, "atoms": ["Al -0.16 1.00 2.45 0.27", "Al -0.16 1.00 6.47 0.27", "As -2.15 -0.28 6.19 -0.35", "As -2.15 -0.28 2.18 -0.35", "Al 2.24 0.78 3.21 0.16", "Al 2.24 0.78 7.22 0.16", "Al -1.45 -2.68 6.55 0.35", "Al -1.45 -2.68 2.54 0.35", "As 3.16 -0.28 5.17 -0.34", "As 3.16 -0.28 1.16 -0.34", "As -0.49 3.20 5.54 -0.37", "As -0.49 3.20 1.52 -0.37", "As -0.06 -3.34 0.60 -0.35", "As -0.06 -3.34 4.61 -0.35", "Al -3.37 0.58 4.14 0.36", "Al -3.37 0.58 0.12 0.36", "Al 2.49 -2.68 4.92 0.36", "Al 2.49 -2.68 0.90 0.36", "As 2.81 3.15 3.39 -0.36", "As 2.81 3.15 7.40 -0.36", "Al -1.64 3.99 3.56 0.35", "Al -1.64 3.99 7.57 0.35", "Al 1.78 4.03 5.42 0.35", "Al 1.78 4.03 1.40 0.35"]}, "As core": {"period_ang": 4.02, "in_8.03_ang_of_line": {"rings_of_3_4_5_or_7_atoms": {"5": 2, "7": 6}, "atoms_without_their_four_usual_neighbours": {"As bonded to 2 Al and 1 As": 2, "As bonded to 3 Al and 1 As": 2}}, "shortest_and_longest_bonds_ang": {"Al–As": [2.38, 2.6], "As–As": [2.46, 2.46]}, "least_and_greatest_bond_angle_deg": [81, 135], "least_and_greatest_Voronoi_volume_percent_over_the_crystal's": [-7.6, 9.2], "electron's_potential_energy_around_it_over_the_far_atoms'_eV": 0.06, "atoms": ["As 0.74 -0.19 4.37 -0.24", "As 0.74 -0.19 0.36 -0.24", "As -1.36 -0.30 7.12 -0.17", "As -1.36 -0.30 3.11 -0.17", "Al -2.19 0.77 1.08 0.35", "Al -2.19 0.77 5.10 0.35", "Al 2.76 0.70 7.45 0.33", "Al 2.76 0.70 3.43 0.33", "Al 1.25 -2.57 0.43 0.34", "Al 1.25 -2.57 4.44 0.34", "Al -1.93 -2.67 6.82 0.35", "Al -1.93 -2.67 2.80 0.35", "As -1.52 3.19 5.15 -0.35", "As -1.52 3.19 1.13 -0.35", "As -0.92 -3.56 0.76 -0.36", "As -0.93 -3.56 4.77 -0.36", "As 2.29 3.17 7.30 -0.35", "As 2.29 3.17 3.28 -0.35", "Al 0.98 3.90 1.25 0.38", "Al 0.98 3.90 5.26 0.38", "As 4.04 -0.09 1.52 -0.36", "As 4.04 -0.09 5.54 -0.36", "As 2.36 -3.41 6.43 -0.36", "As 2.36 -3.41 2.42 -0.36", "As -4.63 0.01 1.09 -0.36", "As -4.63 0.01 5.10 -0.36"]}}, "run_times": ["r²SCAN relaxations of a clean dipole's atoms and cell, in the DFT code, 7 runs (288 atoms): 248 to 564 s each on 16 vCPUs (AMD EPYC).", "r²SCAN band edges of a clean dipole, in the DFT code, 2 runs (288 atoms): 39 to 61 s each on 16 vCPUs (AMD EPYC).", "r²SCAN band edges of a clean dipole, in the DFT code (288 atoms): 23 s on one H200.", "r²SCAN single point of a clean dipole, with a search for lower electronic states, in the DFT code (288 atoms): 288 s on 16 vCPUs (AMD EPYC).", "HSE06 single point of a clean dipole, with a search for lower electronic states, in the DFT code (288 atoms): 23 s on one H200.", "dielectric-dependent r²SCAN hybrid single point of a clean dipole, with a search for lower electronic states, in the DFT code (288 atoms): 32 s on one H200.", "a search for other forms of the cores, with the learned potential PET-MAD, 2 runs (288 atoms): 608 to 626 s each on 16 vCPUs (AMD EPYC).", "r²SCAN single point of the perfect supercell, with a search for lower electronic states, in the DFT code (288 atoms): 151 s on 16 vCPUs (AMD EPYC).", "HSE06 single point of the perfect supercell, with a search for lower electronic states, in the DFT code (288 atoms): 22 s on one H200.", "dielectric-dependent r²SCAN hybrid single point of the perfect supercell, with a search for lower electronic states, in the DFT code (288 atoms): 31 s on one H200."]}